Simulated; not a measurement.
{"formula": "Sr3Pt7Al2", "space_group": "R-3m", "property": "Bader charges", "method": {"name": "r²SCAN, with Bader's analysis of the density", "program": "our DFT code", "known_error": "In our tests on over 100 crystals, our DFT code's and VASP's mean charges of an element differed by 0.01 e in the median, and by about 0.3 e at most, in perchlorates, where our DFT code's match a calculation with all the electrons."}, "notes": ["Sites are numbered by element in the order of the structure's list, and are given only where an element's atoms differ by 0.05 e or more.", "A Bader charge is not an oxidation state: in a salt it's usually smaller, and in an alloy it also counts how the atoms share the space.", "Our own script averages the atoms' charges, and gives any maximum of the density on a bond between two like atoms of a non-metal or metalloid to those atoms.", "Electrons between the atoms, as in an electride, count as an atom's unless the density has a maximum there.", "The values leave out spin–orbit coupling."], "structure": {"cell": {"a": 5.636, "c": 25.147}, "sites": [["Sr", "3a", 0, 0, 0], ["Sr", "6c", 0, 0, 0.1409], ["Pt", "3b", 0, 0, 0.5], ["Pt", "18h", 0.1657, 0.8343, 0.4093], ["Al", "6c", 0, 0, 0.3327]], "relaxed_in": "r²SCAN", "starting_structure": "a guess, made by putting other elements into another crystal's structure, and relaxing or resizing it with learned potentials"}, "values": {"mean_charges_e": {"Sr": 1.39, "Pt": -1.19, "Al": 2.08}, "charges_of_unlike_sites_e": {"Pt1": -0.74, "Pt2": -1.27}, "mean_basin_volumes_Å3": {"Sr": 17.3, "Pt": 23.9, "Al": 5.6}}, "ground_state": {"method": "r²SCAN", "program": "our DFT code", "energy_above_hull_meV_per_atom": 0, "magnetic_order": "none"}, "run_times": {"this_property": ["Our DFT code, r²SCAN single point with Bader charges (12 atoms, 392 k-points): 29 s on 4 vCPUs (AMD EPYC)."]}}